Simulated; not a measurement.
{"formula": "La2WN4", "space_group": "Fddd", "property": "Bader charges", "method": {"name": "r²SCAN, with Bader's analysis of the density", "program": "our DFT code", "known_error": "In our tests on over 100 crystals, our DFT code's and VASP's mean charges of an element differed by 0.01 e in the median, and by about 0.3 e at most, in perchlorates, where our DFT code's match a calculation with all the electrons."}, "notes": ["A Bader charge is not an oxidation state: in a salt it's usually smaller, and in an alloy it also counts how the atoms share the space.", "Our own script averages the atoms' charges, and gives any maximum of the density on a bond between two like atoms of a non-metal or metalloid to those atoms.", "The values leave out spin–orbit coupling.", "The remaining notes are on the crystal's structure and ground state.", "The gap in r²SCAN is typically 20 to 30% too narrow, by our tests."], "values": {"mean_charges_e": {"La": 1.98, "W": 2.37, "N": -1.58}, "mean_basin_volumes_Å3": {"La": 20.2, "W": 12.5, "N": 16.6}}, "structure": {"origin_choice": 2, "cell": {"a": 6.758, "b": 10.691, "c": 13.222}, "sites": [["La", "16f", 0.125, 0.4369, 0.125], ["W", "8a", 0.125, 0.125, 0.125], ["N", "32h", 0.0324, 0.2631, 0.4477]], "relaxed_in": "r²SCAN", "starting_structure": "a guess, made by putting other elements into another crystal's structure, and relaxing or resizing it with learned potentials"}, "ground_state": {"method": "r²SCAN", "program": "our DFT code", "energy_above_hull_meV_per_atom": 0, "magnetic_order": "none"}, "run_times": {"this_property": ["Our DFT code, r²SCAN single point with Bader charges (14 atoms, 189 k-points): 18 s on 4 vCPUs (AMD EPYC)."]}}